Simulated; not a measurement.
{"series": "Ideal strengths of MAX-phase Ti2AlC", "what_changes": "the load", "about": "These values are gathered from the members' own records, and the series may have further members that aren't given here. A pair of members is compared in the methods that have both. The methods disagree on it if two put it in opposite orders, each by more than any stated margin, and it's otherwise too close to tell if one is within that margin. Signs are counted likewise. A percentage is null where the mean size is within the margin. Agreement between methods doesn't show that they're right.", "quantities": [{"quantity": "the peak stress, in GPa", "methods_and_checks": [{"for": ["tension along [0 0 0 1]", "tension along [1 0 -1 0]", "tension along [2 -1 -1 0]"], "about": "The ideal strength is the first peak of the true stress against the engineering strain, along a path that keeps the cell's periodicity and the symmetry that the load leaves. It is an upper bound for a crystal with no defects, and real ones usually fail far below it. Each functional followed its own path in VASP 6.6.1 (a patched build). On the cases calculated so far, the main method missed its check against published measurements, most of them taken from abstracts or at second hand: the limit in tension should be at least the strength of the best whiskers, nanowires and sheets, and was 2.4 times that at the median of 31 axes. But it was over 10% below in 5, mostly fcc metals along [1 1 0], whose measurements are themselves doubtful. Over all, the order was right in 84% of the pairs whose measurements differ by over 30%."}, {"for": ["shear on (0 0 0 1) along [1 -1 0 0]", "shear on (0 0 0 1) along [2 -1 -1 0]", "shear on (1 0 -1 0) along [-1 2 -1 0]"], "about": "The ideal strength is the first peak of the true stress against the engineering strain, along a path that keeps the cell's periodicity and the symmetry that the load leaves. It is an upper bound for a crystal with no defects, and real ones usually fail far below it. Each functional followed its own path in VASP 6.6.1 (a patched build). On the cases calculated so far, the main method missed its check against published measurements, most of them taken from abstracts or at second hand: a crystal's lowest limit in shear differed from the stress at an indenter's first pop-in by 38% (1.9 GPa) at the median of 22 crystals, and was the higher in 12, and the order was right in 83% of the pairs whose measurements differ by over 30%."}], "members": [{"member": "tension along [0 0 0 1]", "r2SCAN": 27.6, "PBEsol": 26.7, "RPBE": 23.9}, {"member": "tension along [1 0 -1 0]", "note": "In r²SCAN the path becomes unstable at about 14.2% strain and 27.9 GPa, which is 92% of its highest stress, by a soft phonon at q = (0.5, 0, 0). Beyond that the crystal would leave this path. It may fail there, or turn into a less symmetric form that carries more, which wasn't followed.", "r2SCAN": 30.3, "PBEsol": 30.6, "RPBE": 26.7}, {"member": "tension along [2 -1 -1 0]", "r2SCAN": 33.6, "PBEsol": 31.9, "RPBE": 29.8}, {"member": "shear on (0 0 0 1) along [1 -1 0 0]", "r2SCAN": 9.87, "PBEsol": 9.34, "RPBE": 8.63}, {"member": "shear on (0 0 0 1) along [2 -1 -1 0]", "r2SCAN": 11.3, "PBEsol": 10.8, "RPBE": 9.87}, {"member": "shear on (1 0 -1 0) along [-1 2 -1 0]", "r2SCAN": 19.8, "PBEsol": 18.6, "RPBE": 17.7}], "agreement": {"margin": 0.2, "all methods": {"on_each_member's_sign": {"agree": 6, "disagree": 0}, "on_each_pair's_order": {"agree": 15, "disagree": 0}}, "PBEsol against r2SCAN": {"on_each_member's_sign": {"agree": 6, "disagree": 0}, "on_each_pair's_order": {"agree": 15, "disagree": 0}, "mean_difference": -0.755, "mean_absolute_difference_as_percent_of_the_mean_size": 3.9, "mean_absolute_difference_in_changes_between_members_as_percent_of_their_mean_size": 6.8}, "RPBE against r2SCAN": {"on_each_member's_sign": {"agree": 6, "disagree": 0}, "on_each_pair's_order": {"agree": 15, "disagree": 0}, "mean_difference": -2.65, "mean_absolute_difference_as_percent_of_the_mean_size": 12.0, "mean_absolute_difference_in_changes_between_members_as_percent_of_their_mean_size": 11.5}}}, {"quantity": "the strain at the peak, in per cent", "methods_and_checks": [{"for": ["tension along [0 0 0 1]", "tension along [1 0 -1 0]", "tension along [2 -1 -1 0]"], "about": "The ideal strength is the first peak of the true stress against the engineering strain, along a path that keeps the cell's periodicity and the symmetry that the load leaves. It is an upper bound for a crystal with no defects, and real ones usually fail far below it. Each functional followed its own path in VASP 6.6.1 (a patched build). On the cases calculated so far, the main method missed its check against published measurements, most of them taken from abstracts or at second hand: the limit in tension should be at least the strength of the best whiskers, nanowires and sheets, and was 2.4 times that at the median of 31 axes. But it was over 10% below in 5, mostly fcc metals along [1 1 0], whose measurements are themselves doubtful. Over all, the order was right in 84% of the pairs whose measurements differ by over 30%."}, {"for": ["shear on (0 0 0 1) along [1 -1 0 0]", "shear on (0 0 0 1) along [2 -1 -1 0]", "shear on (1 0 -1 0) along [-1 2 -1 0]"], "about": "The ideal strength is the first peak of the true stress against the engineering strain, along a path that keeps the cell's periodicity and the symmetry that the load leaves. It is an upper bound for a crystal with no defects, and real ones usually fail far below it. Each functional followed its own path in VASP 6.6.1 (a patched build). On the cases calculated so far, the main method missed its check against published measurements, most of them taken from abstracts or at second hand: a crystal's lowest limit in shear differed from the stress at an indenter's first pop-in by 38% (1.9 GPa) at the median of 22 crystals, and was the higher in 12, and the order was right in 83% of the pairs whose measurements differ by over 30%."}], "members": [{"member": "tension along [0 0 0 1]", "r2SCAN": 22.5, "PBEsol": 22.5, "RPBE": 22.5}, {"member": "tension along [1 0 -1 0]", "note": "In r²SCAN the path becomes unstable at about 14.2% strain and 27.9 GPa, which is 92% of its highest stress, by a soft phonon at q = (0.5, 0, 0). Beyond that the crystal would leave this path. It may fail there, or turn into a less symmetric form that carries more, which wasn't followed.", "r2SCAN": 20.0, "PBEsol": 20.0, "RPBE": 20.0}, {"member": "tension along [2 -1 -1 0]", "r2SCAN": 20.0, "PBEsol": 20.0, "RPBE": 20.0}, {"member": "shear on (0 0 0 1) along [1 -1 0 0]", "r2SCAN": 11.5, "PBEsol": 11.1, "RPBE": 11.4}, {"member": "shear on (0 0 0 1) along [2 -1 -1 0]", "r2SCAN": 14.0, "PBEsol": 14.0, "RPBE": 14.0}, {"member": "shear on (1 0 -1 0) along [-1 2 -1 0]", "r2SCAN": 21.0, "PBEsol": 20.0, "RPBE": 21.0}], "agreement": {"margin": 2.0, "all methods": {"on_each_member's_sign": {"agree": 6, "disagree": 0}, "on_each_pair's_order": {"agree": 11, "disagree": 0, "too_close_to_tell": 4}}, "PBEsol against r2SCAN": {"on_each_member's_sign": {"agree": 6, "disagree": 0}, "on_each_pair's_order": {"agree": 11, "disagree": 0, "too_close_to_tell": 4}, "mean_difference": -0.233, "mean_absolute_difference_as_percent_of_the_mean_size": 1.3, "mean_absolute_difference_in_changes_between_members_as_percent_of_their_mean_size": 8.2}, "RPBE against r2SCAN": {"on_each_member's_sign": {"agree": 6, "disagree": 0}, "on_each_pair's_order": {"agree": 11, "disagree": 0, "too_close_to_tell": 4}, "mean_difference": -0.0167, "mean_absolute_difference_as_percent_of_the_mean_size": 0.1, "mean_absolute_difference_in_changes_between_members_as_percent_of_their_mean_size": 0.7}}}]}